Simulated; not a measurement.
{"formula": "Ca2Ag2In", "space_group": "Immm", "property": "Bader charges", "method": {"name": "r²SCAN, with Bader's analysis of the density", "program": "our DFT code", "known_error": "In our tests on over 100 crystals, our DFT code's and VASP's mean charges of an element differed by 0.01 e in the median, and by about 0.3 e at most, in perchlorates, where our DFT code's match a calculation with all the electrons."}, "notes": ["A Bader charge is not an oxidation state: in a salt it's usually smaller, and in an alloy it also counts how the atoms share the space.", "Our own script averages the atoms' charges, and gives any maximum of the density on a bond between two like atoms of a non-metal or metalloid to those atoms.", "Electrons between the atoms, as in an electride, count as an atom's unless the density has a maximum there."], "values": {"mean_charges_e": {"Ca": 1.37, "Ag": -0.96, "In": -0.81}, "mean_basin_volumes_Å3": {"Ca": 15.7, "Ag": 29.7, "In": 35.4}}, "structure": {"cell": {"a": 4.648, "b": 6.039, "c": 8.98}, "sites": [["Ca", "4i", 0, 0, 0.2983], ["Ag", "4g", 0, 0.2726, 0], ["In", "2b", 0, 0.5, 0.5]], "relaxed_in": "r²SCAN", "starting_structure": "a guess, made by putting other elements into a known structure and scaling its cell"}, "ground_state": {"method": "r²SCAN", "program": "our DFT code", "energy_above_hull_meV_per_atom": 0, "magnetic_order": "none"}, "run_times": {"this_property": ["Our DFT code, r²SCAN single point with Bader charges (5 atoms, 768 k-points): 21 s on 4 vCPUs (Intel Xeon)."]}}